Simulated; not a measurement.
{"material": "P-4m2 AlGaAs₂(001) [zincblende (100)] on Pnma BiCuS₂(001)", "family": "junctions of semiconductors and insulators", "design": {"substrate": "BiCuS2", "film": "AlGaAs2", "fit": 1}, "method": "One abrupt interface between two stoichiometric slabs in vacuum, at 0 K, with the film strained to the substrate. Indices are on the axes of each space group's standard setting. Each crystal was relaxed beforehand in r²SCAN+rVV10 in VASP. The learned potential PET-MAD ranked its faces and endings, and with D3 chose the arrangement, and but for magnetic metals and some other magnets set the film's thinning and inner displacements and each slab's far face, which DFT holds as they are. r²SCAN+rVV10 in our DFT code (PAW, 480 eV, dipole correction) relaxed up to 6 Å on each side of the interface, and the same atoms of each slab alone, for up to three pairs of endings. The values are those of the pair with the highest work of separation less the cost of its two cuts, which is the potential's less what the bare slabs gain in DFT. Band edges are those of the unstrained bulk crystals in HSE06, plus any spin–orbit shift, lined up by the atoms' potentials in each slab's middle, and followed to the interface along any field there. The spin–orbit shifts of BiCuS₂ are HSE06's own, on that build. They're how far the whole zone's edges move, against the mean potential, when the coupling is turned on. The spin–orbit shifts of AlGaAs₂ are from r²SCAN in VASP.", "check_against_measurements": {"summary": "The valence offsets were compared with published measurements on 103 pairs, whatever face was measured, and the conduction offsets on 40, many of them derived from measured gaps. They were 0.91 and 0.93 eV off (root mean square). Half of the valence offsets were within 0.38 eV, but 19 missed by over 1 eV, and the worst by 3.9 eV. Sorted afterwards, those with a face that is said to be made neutral by a partly filled plane, or with a warning of a field, did no better than predicting no change, and those with a gap of over 6 eV were about 1.2 eV off. The work and the dipole are unchecked. About a fifth of the library was added after this comparison: most of its magnets, ordered alloys and semimetals, every crystal of over 24 atoms, and those with Pr, Nd or a noble gas.", "properties": {"valence offset": {"bar": "missed, with a mean error in a change of 0.92 eV, against a bar of 0.35 and 1.76 for predicting no change", "least_change_taken_as_resolved": "0.95 eV"}, "conduction offset": {"bar": "missed, with a mean error in a change of 0.70 eV, against a bar of 0.35 and 1.42 for predicting no change", "least_change_taken_as_resolved": "0.95 eV"}}}, "warnings": ["Under this face, AlGaAs₂'s ordered cell has planes with unlike shares of Ga and Al, where a random alloy's are alike. So its bare levels and the values belong to this ordering and ending, and needn't be the alloy's.", "AlGaAs₂ is a small ordered cell, which stands for a crystal whose mixed atoms are usually disordered. Its gap and band edges may differ from a random one's by a few tenths of an eV.", "Nothing tests how far the two crystals would react in time, or whether this interface could be grown. Other faces, endings or oxygen contents can give very different values."], "caution": "Some of these results are doubtful; see the notes after them.", "substrate": {"formula": "BiCuS2", "space_group": "Pnma", "lattice_lengths_A": [6.179, 3.892, 14.384], "face": "(001)", "cells_in_the_ending": 1, "outer_planes_before_relaxing": "CuS, S at 1.2 Å, Bi at 1.7 Å", "on_the_relaxed_bare_face": "each element's outermost atom lies at a depth of 0.0 Å for S, 0.7 Å for Cu and 1.7 Å for Bi", "hse06_gap_eV": 1.08, "r2scan_rvv10_gap_without_spin_orbit_coupling_eV": 0.73, "spin_orbit_coupling_included": true, "bare_ionisation_energy_eV": 6.0, "bare_electron_affinity_eV": 4.92}, "film": {"formula": "AlGaAs2", "space_group": "P-4m2", "lattice_lengths_A": [3.996, 3.996, 5.672], "face": "(001)", "cells_in_the_ending": 2, "outer_planes_before_relaxing": "Ga, As₂ at 1.4 Å, Al₂ at 2.8 Å", "on_the_relaxed_bare_face": "each element's outermost atom lies at a depth of 0.0 Å for Ga, 0.0 Å for As and 1.6 Å for Al", "note": "The lattice lengths are the unstrained crystal's, and the bare levels the strained film's.", "hse06_gap_eV": 1.75, "r2scan_rvv10_gap_without_spin_orbit_coupling_eV": 1.46, "spin_orbit_coupling_included": true, "bare_ionisation_energy_eV": 5.24, "bare_electron_affinity_eV": 3.49}, "fit": "6 cells of AlGaAs₂(001) on 4 of BiCuS₂(001), with [100] along [010], in 96.2 Å² and 224 atoms; the film is strained by +3.1% and −2.6% in the plane and −0.2% along its normal", "values": {"valence_offset_eV": 1.02, "conduction_offset_eV": 1.69, "work_of_separation_J_per_m2": 0.39, "shortest_distance_across_A": 2.4, "interface_dipole_eV": 0.26, "alignment": "staggered (type II), with the lower conduction edge in BiCuS₂ and the higher valence edge in AlGaAs₂"}, "standard_errors": {}, "definitions": {"valence_offset_eV": "The film's valence edge less the substrate's.", "conduction_offset_eV": "The film's conduction edge less the substrate's.", "work_of_separation_J_per_m2": "The energy to part the interface into two relaxed slabs, with the film still strained.", "shortest_distance_across_A": "The shortest distance between an atom of the substrate and one of the film.", "interface_dipole_eV": "How far joining raises the film's levels against the substrate's, from where a common vacuum level puts them."}, "search": ["the learned potential PET-MAD, with D3's dispersion, relaxed 32 placings, and has a work of separation of 0.44 J/m² for this one", "BiCuS₂ ends, before relaxing and in one cell of its face, in CuS, S at 1.2 Å, Bi at 1.7 Å", "AlGaAs₂(001) is made neutral by a partly filled outer plane, and ends, before relaxing and in 2 cells of its face, in Ga, As₂ at 1.4 Å, Al₂ at 2.8 Å", "AlGaAs₂'s indices are on its ordered cell's axes, and its (001) is the (100) face of its parent zincblende"], "other_endings": [], "bonding": "shortest distance across 2.40 Å (Ga–S, the film's atom first); contacts within 1.17 times their covalent radii and 0.7 Å of both atoms' shortest: Ga–S 3.1 per nm² at 2.40–2.62 Å, As–Cu 3.1 per nm² at 2.46–2.52 Å, Ga–Cu 1.0 per nm² at 2.84 Å", "structure": {"cell_A": [[-7.784, 0.0, 0.0], [-3.892, -12.357, 0.0], [0.0, 0.0, 64.0]], "symbols": "S Cu S Bi Bi S Cu S S Cu S Bi Bi S Cu S S Cu S Bi Bi S Cu S S Cu S Bi Bi S Cu S S Cu S Bi Bi S Cu S S Cu S Bi Bi S Cu S S Cu S Bi Bi S Cu S S Cu S Bi Bi S Cu S S Cu S Bi Bi S Cu S S Cu S Bi Bi S Cu S S Cu S Bi Bi S Cu S S Cu S Bi Bi S Cu S S Cu S Bi Bi S Cu S S Cu S Bi Bi S Cu S S Cu S Bi Bi S Cu S S Cu S Bi Bi S Cu S Ga As As Al Al As As Ga Ga As As Al Al As As Ga Ga As As Al Al As As Ga Ga As As Al Al As As Ga Ga As As Al Al As As Ga Ga As As Al Al As As Ga Ga As As Al Al As As Ga Ga As As Al Al As As Ga Ga As As Al Al As As Ga Ga As As Al Al As As Ga Ga As As Al Al As As Ga Ga As As Al Al As As Ga", "substrate_atoms": 128, "positions_from_the_learned_potential_A": [[-4.86, -0.84, 7.27], [-4.86, -4.92, 7.96], [-6.81, -3.93, 8.44], [-6.81, -1.41, 8.97], [-4.87, -4.71, 10.94], [-4.86, -2.2, 11.42], [-6.81, -1.52, 12.48], [-6.81, -5.42, 12.6], [-6.81, -2.34, 14.61], [-6.81, -4.61, 14.73], [-4.86, -5.32, 15.78], [-4.86, -1.66, 16.31], [-6.81, -4.52, 18.09], [-6.81, -0.85, 18.62], [-4.86, -1.57, 19.67], [-4.86, -3.84, 19.79], [-4.86, -0.75, 21.8], [-4.86, -4.66, 21.92], [-6.81, -3.94, 22.97], [-6.81, -1.43, 23.5], [-4.86, -4.75, 25.28], [-4.86, -2.24, 25.81], [-6.81, -1.52, 26.86], [-6.81, -5.42, 26.98], [-6.81, -2.34, 29.0], [-6.81, -4.61, 29.11], [-4.88, -5.36, 30.06], [-4.84, -1.64, 30.71], [-6.87, -4.51, 32.32], [-6.69, -0.74, 33.84], [-4.53, -1.58, 34.6], [-4.89, -3.85, 34.03], [-0.97, -0.84, 7.27], [-8.75, -4.92, 7.96], [-2.92, -3.93, 8.44], [-2.92, -1.41, 8.97], [-8.76, -4.71, 10.94], [-0.97, -2.2, 11.42], [-2.92, -1.52, 12.48], [-2.92, -5.42, 12.6], [-2.92, -2.34, 14.61], [-2.92, -4.61, 14.73], [-8.76, -5.32, 15.78], [-0.97, -1.66, 16.31], [-2.92, -4.52, 18.09], [-2.92, -0.85, 18.62], [-0.97, -1.57, 19.67], [-8.76, -3.84, 19.79], [-0.97, -0.75, 21.8], [-8.76, -4.66, 21.92], [-2.92, -3.94, 22.97], [-2.92, -1.43, 23.5], [-8.76, -4.75, 25.28], [-0.97, -2.24, 25.81], [-2.92, -1.52, 26.86], [-2.92, -5.42, 26.98], [-2.92, -2.34, 29.0], [-2.92, -4.61, 29.11], [-8.76, -5.34, 30.11], [-0.96, -1.65, 30.64], [-2.93, -4.47, 32.26], [-2.96, -0.76, 33.13], [-0.96, -1.68, 33.61], [-8.85, -3.9, 33.99], [-4.86, -7.02, 7.27], [-4.86, -11.1, 7.96], [-6.81, -10.11, 8.44], [-6.81, -7.59, 8.97], [-4.87, -10.89, 10.94], [-4.86, -8.37, 11.42], [-6.81, -7.7, 12.48], [-6.81, -11.6, 12.6], [-6.81, -8.51, 14.61], [-6.81, -10.79, 14.73], [-4.86, -11.5, 15.78], [-4.86, -7.84, 16.31], [-6.81, -10.7, 18.09], [-6.81, -7.03, 18.62], [-4.86, -7.75, 19.67], [-4.86, -10.02, 19.79], [-4.86, -6.93, 21.8], [-4.86, -10.84, 21.92], [-6.81, -10.12, 22.97], [-6.81, -7.61, 23.5], [-4.86, -10.93, 25.28], [-4.86, -8.41, 25.81], [-6.81, -7.7, 26.86], [-6.81, -11.6, 26.98], [-6.81, -8.51, 29.0], [-6.81, -10.79, 29.11], [-4.86, -11.48, 30.19], [-4.89, -7.85, 30.7], [-6.88, -10.61, 32.38], [-6.6, -6.96, 33.0], [-4.63, -7.64, 34.2], [-5.04, -9.88, 34.11], [-8.76, -7.02, 7.27], [-8.75, -11.1, 7.96], [-10.7, -10.11, 8.44], [-2.92, -7.59, 8.97], [-8.76, -10.89, 10.94], [-8.76, -8.37, 11.42], [-2.92, -7.7, 12.48], [-10.7, -11.6, 12.6], [-2.92, -8.51, 14.61], [-10.7, -10.79, 14.73], [-8.76, -11.5, 15.78], [-8.76, -7.84, 16.31], [-10.7, -10.7, 18.09], [-2.92, -7.03, 18.62], [-8.76, -7.75, 19.67], [-8.76, -10.02, 19.79], [-8.76, -6.93, 21.8], [-8.76, -10.84, 21.92], [-10.7, -10.12, 22.97], [-2.92, -7.61, 23.5], [-8.76, -10.93, 25.28], [-8.76, -8.41, 25.81], [-2.92, -7.7, 26.86], [-10.7, -11.6, 26.98], [-2.92, -8.51, 29.0], [-10.7, -10.79, 29.11], [-8.79, -11.53, 30.14], [-8.79, -7.86, 30.71], [-10.86, -10.74, 32.67], [-2.79, -6.94, 32.98], [-8.56, -7.32, 34.11], [-8.83, -9.65, 33.98], [-3.89, -8.94, 56.73], [-9.4, -8.94, 56.64], [-6.16, -8.94, 56.64], [-9.72, -6.88, 55.19], [-5.83, -6.88, 55.19], [-7.78, -11.01, 53.72], [-7.78, -6.87, 53.72], [-3.88, -8.94, 52.35], [-7.77, -8.94, 52.35], [-9.72, -8.94, 50.89], [-5.83, -8.94, 50.89], [-9.72, -6.88, 49.52], [-5.83, -6.88, 49.52], [-7.78, -11.0, 48.07], [-7.78, -6.88, 48.07], [-3.88, -8.94, 46.69], [-7.77, -8.94, 46.69], [-9.72, -8.94, 45.23], [-5.83, -8.94, 45.23], [-9.72, -6.88, 43.86], [-5.83, -6.88, 43.86], [-7.78, -11.0, 42.41], [-7.78, -6.88, 42.41], [-3.91, -8.93, 41.0], [-7.79, -8.93, 41.01], [-9.74, -8.92, 39.56], [-5.86, -8.91, 39.53], [-9.85, -6.93, 38.06], [-5.96, -6.89, 38.05], [-7.67, -11.45, 36.83], [-7.95, -6.85, 36.51], [-7.96, -9.22, 36.25], [-3.89, -0.7, 56.73], [-1.61, -0.7, 56.64], [-6.16, -0.7, 56.64], [-5.83, -11.0, 55.19], [-9.72, -11.0, 55.19], [-7.78, -2.77, 53.72], [-3.88, -10.99, 53.72], [-3.88, -0.7, 52.35], [-7.77, -0.7, 52.35], [-1.94, -0.7, 50.89], [-5.83, -0.7, 50.89], [-5.83, -11.0, 49.52], [-9.72, -11.0, 49.52], [-7.78, -2.76, 48.07], [-3.88, -11.0, 48.07], [-3.88, -0.7, 46.69], [-7.77, -0.7, 46.69], [-1.94, -0.7, 45.23], [-5.83, -0.7, 45.23], [-5.83, -11.0, 43.86], [-9.72, -11.0, 43.86], [-7.78, -2.76, 42.41], [-3.88, -11.0, 42.41], [-3.81, -0.71, 41.06], [-7.74, -0.71, 41.08], [-1.86, -0.71, 39.64], [-5.78, -0.72, 39.7], [-5.73, -11.03, 38.25], [-9.62, -11.07, 38.3], [-7.67, -2.9, 36.75], [-3.75, -10.74, 36.83], [-7.48, -0.62, 36.12], [-7.78, -4.82, 56.73], [-5.51, -4.82, 56.64], [-2.27, -4.82, 56.64], [-5.83, -2.76, 55.19], [-1.94, -2.76, 55.19], [-3.88, -6.89, 53.72], [-3.88, -2.75, 53.72], [-7.77, -4.82, 52.35], [-3.88, -4.82, 52.35], [-5.83, -4.82, 50.89], [-1.94, -4.82, 50.89], [-5.83, -2.76, 49.52], [-1.94, -2.76, 49.52], [-3.88, -6.88, 48.07], [-3.88, -2.76, 48.07], [-7.77, -4.82, 46.69], [-3.88, -4.82, 46.69], [-5.83, -4.82, 45.23], [-1.94, -4.82, 45.23], [-5.83, -2.76, 43.86], [-1.94, -2.76, 43.86], [-3.88, -6.88, 42.41], [-3.88, -2.76, 42.41], [-7.82, -4.83, 40.98], [-3.91, -4.84, 40.99], [-5.86, -4.86, 39.52], [-1.98, -4.85, 39.48], [-5.8, -2.71, 38.28], [-1.83, -2.7, 38.21], [-4.05, -6.99, 36.51], [-3.83, -2.41, 36.81], [-4.1, -4.66, 36.12]], "relaxed_positions_A": [[-4.86, -0.84, 7.27], [-4.86, -4.92, 7.96], [-6.81, -3.93, 8.44], [-6.81, -1.41, 8.97], [-4.87, -4.71, 10.94], [-4.86, -2.2, 11.42], [-6.81, -1.52, 12.48], [-6.81, -5.42, 12.6], [-6.81, -2.34, 14.61], [-6.81, -4.61, 14.73], [-4.86, -5.32, 15.78], [-4.86, -1.66, 16.31], [-6.81, -4.52, 18.09], [-6.81, -0.85, 18.62], [-4.86, -1.57, 19.67], [-4.86, -3.84, 19.79], [-4.86, -0.75, 21.8], [-4.86, -4.66, 21.92], [-6.81, -3.94, 22.97], [-6.81, -1.43, 23.5], [-4.86, -4.75, 25.28], [-4.86, -2.24, 25.81], [-6.81, -1.52, 26.86], [-6.81, -5.42, 26.98], [-6.81, -2.34, 29.0], [-6.81, -4.61, 29.11], [-4.88, -5.36, 30.07], [-4.83, -1.63, 30.73], [-6.88, -4.52, 32.36], [-6.7, -0.76, 33.76], [-4.53, -1.54, 34.63], [-4.9, -3.84, 34.02], [-0.97, -0.84, 7.27], [-8.75, -4.92, 7.96], [-2.92, -3.93, 8.44], [-2.92, -1.41, 8.97], [-8.76, -4.71, 10.94], [-0.97, -2.2, 11.42], [-2.92, -1.52, 12.48], [-2.92, -5.42, 12.6], [-2.92, -2.34, 14.61], [-2.92, -4.61, 14.73], [-8.76, -5.32, 15.78], [-0.97, -1.66, 16.31], [-2.92, -4.52, 18.09], [-2.92, -0.85, 18.62], [-0.97, -1.57, 19.67], [-8.76, -3.84, 19.79], [-0.97, -0.75, 21.8], [-8.76, -4.66, 21.92], [-2.92, -3.94, 22.97], [-2.92, -1.43, 23.5], [-8.76, -4.75, 25.28], [-0.97, -2.24, 25.81], [-2.92, -1.52, 26.86], [-2.92, -5.42, 26.98], [-2.92, -2.34, 29.0], [-2.92, -4.61, 29.11], [-8.76, -5.35, 30.11], [-0.97, -1.65, 30.64], [-2.94, -4.49, 32.3], [-2.99, -0.77, 33.11], [-0.99, -1.68, 33.6], [-8.85, -3.9, 34.01], [-4.86, -7.02, 7.27], [-4.86, -11.1, 7.96], [-6.81, -10.11, 8.44], [-6.81, -7.59, 8.97], [-4.87, -10.89, 10.94], [-4.86, -8.37, 11.42], [-6.81, -7.7, 12.48], [-6.81, -11.6, 12.6], [-6.81, -8.51, 14.61], [-6.81, -10.79, 14.73], [-4.86, -11.5, 15.78], [-4.86, -7.84, 16.31], [-6.81, -10.7, 18.09], [-6.81, -7.03, 18.62], [-4.86, -7.75, 19.67], [-4.86, -10.02, 19.79], [-4.86, -6.93, 21.8], [-4.86, -10.84, 21.92], [-6.81, -10.12, 22.97], [-6.81, -7.61, 23.5], [-4.86, -10.93, 25.28], [-4.86, -8.41, 25.81], [-6.81, -7.7, 26.86], [-6.81, -11.6, 26.98], [-6.81, -8.51, 29.0], [-6.81, -10.79, 29.11], [-4.87, -11.5, 30.16], [-4.9, -7.84, 30.7], [-6.89, -10.61, 32.41], [-6.61, -6.98, 33.0], [-4.64, -7.65, 34.21], [-5.03, -9.89, 34.13], [-8.76, -7.02, 7.27], [-8.75, -11.1, 7.96], [-10.7, -10.11, 8.44], [-2.92, -7.59, 8.97], [-8.76, -10.89, 10.94], [-8.76, -8.37, 11.42], [-2.92, -7.7, 12.48], [-10.7, -11.6, 12.6], [-2.92, -8.51, 14.61], [-10.7, -10.79, 14.73], [-8.76, -11.5, 15.78], [-8.76, -7.84, 16.31], [-10.7, -10.7, 18.09], [-2.92, -7.03, 18.62], [-8.76, -7.75, 19.67], [-8.76, -10.02, 19.79], [-8.76, -6.93, 21.8], [-8.76, -10.84, 21.92], [-10.7, -10.12, 22.97], [-2.92, -7.61, 23.5], [-8.76, -10.93, 25.28], [-8.76, -8.41, 25.81], [-2.92, -7.7, 26.86], [-10.7, -11.6, 26.98], [-2.92, -8.51, 29.0], [-10.7, -10.79, 29.11], [-8.79, -11.53, 30.13], [-8.8, -7.86, 30.73], [-10.86, -10.73, 32.66], [-2.77, -6.96, 33.0], [-8.56, -7.41, 34.19], [-8.84, -9.7, 33.98], [-3.86, -8.92, 56.76], [-9.37, -8.92, 56.67], [-6.14, -8.92, 56.66], [-9.7, -6.86, 55.22], [-5.81, -6.86, 55.22], [-7.75, -10.99, 53.74], [-7.75, -6.85, 53.74], [-3.86, -8.92, 52.38], [-7.75, -8.92, 52.38], [-9.7, -8.92, 50.92], [-5.81, -8.92, 50.92], [-9.7, -6.86, 49.55], [-5.81, -6.86, 49.55], [-7.75, -10.98, 48.09], [-7.75, -6.86, 48.09], [-3.86, -8.92, 46.72], [-7.75, -8.92, 46.72], [-9.7, -8.92, 45.26], [-5.81, -8.92, 45.26], [-9.7, -6.86, 43.89], [-5.81, -6.86, 43.89], [-7.75, -10.98, 42.43], [-7.75, -6.86, 42.43], [-3.88, -8.91, 41.04], [-7.76, -8.91, 41.05], [-9.72, -8.9, 39.58], [-5.83, -8.89, 39.56], [-9.85, -6.89, 38.1], [-5.94, -6.86, 38.1], [-7.64, -11.37, 36.82], [-7.94, -6.76, 36.54], [-7.9, -9.12, 36.36], [-3.86, -0.68, 56.76], [-1.59, -0.68, 56.67], [-6.14, -0.68, 56.66], [-5.81, -10.98, 55.22], [-9.7, -10.98, 55.22], [-7.75, -2.75, 53.74], [-3.86, -10.97, 53.74], [-3.86, -0.68, 52.38], [-7.75, -0.68, 52.38], [-1.91, -0.68, 50.92], [-5.81, -0.68, 50.92], [-5.81, -10.98, 49.55], [-9.7, -10.98, 49.55], [-7.75, -2.74, 48.09], [-3.86, -10.98, 48.09], [-3.86, -0.68, 46.72], [-7.75, -0.68, 46.72], [-1.91, -0.68, 45.26], [-5.81, -0.68, 45.26], [-5.81, -10.98, 43.89], [-9.7, -10.98, 43.89], [-7.75, -2.74, 42.43], [-3.86, -10.98, 42.43], [-3.8, -0.69, 41.1], [-7.72, -0.69, 41.11], [-1.85, -0.68, 39.66], [-5.76, -0.69, 39.71], [-5.69, -11.01, 38.27], [-9.59, -11.04, 38.32], [-7.65, -2.9, 36.75], [-3.71, -10.75, 36.83], [-7.46, -0.63, 36.13], [-7.76, -4.8, 56.76], [-5.48, -4.8, 56.67], [-2.24, -4.8, 56.66], [-5.81, -2.74, 55.22], [-1.92, -2.74, 55.22], [-3.86, -6.87, 53.74], [-3.86, -2.74, 53.74], [-7.75, -4.8, 52.38], [-3.86, -4.8, 52.38], [-5.81, -4.8, 50.92], [-1.91, -4.8, 50.92], [-5.81, -2.74, 49.55], [-1.92, -2.74, 49.55], [-3.86, -6.86, 48.09], [-3.86, -2.74, 48.09], [-7.75, -4.8, 46.72], [-3.86, -4.8, 46.72], [-5.81, -4.8, 45.26], [-1.91, -4.8, 45.26], [-5.81, -2.74, 43.89], [-1.92, -2.74, 43.89], [-3.86, -6.86, 42.43], [-3.86, -2.74, 42.43], [-7.8, -4.82, 41.03], [-3.89, -4.81, 41.04], [-5.85, -4.84, 39.56], [-1.97, -4.82, 39.51], [-5.79, -2.69, 38.31], [-1.81, -2.68, 38.23], [-4.04, -6.99, 36.53], [-3.83, -2.42, 36.81], [-4.12, -4.66, 36.14]], "largest_force_eV_per_A": 0.02}, "notes_on_the_results": {"warnings": ["AlGaAs₂'s bare levels, and so the dipole, are those of its partly filled plane, and may be far from a real surface's. So may the line-up, where the crystals hardly bond.", "Alone, the slab of AlGaAs₂ has rearranged, moving an atom of Ga by 1.2 Å, much as in the joined cell. Its bare levels are that slab's, and the work is measured against it.", "The comparison with measurements had no search of the whole zone, and took every spin–orbit shift from r²SCAN, so it doesn't test how the edges of BiCuS₂ are found here."]}, "run_times": ["structure search with the learned potential PET-MAD and D3 (224 atoms): 303 s on 16 vCPUs (Intel Xeon).", "r²SCAN+rVV10 potentials and edges of a bulk crystal in our DFT code, 2 runs (4 to 16 atoms): 7 to 9 s each on 16 vCPUs (AMD EPYC, Intel Xeon).", "HSE06 band edges of a bulk crystal in our DFT code (16 atoms): 8 s on 60 vCPUs (AMD EPYC).", "HSE06 band edges of a bulk crystal in our DFT code (4 atoms): 9 s on 16 vCPUs (AMD EPYC).", "r²SCAN+rVV10 relaxation of a slab in our DFT code, 3 runs (96 to 224 atoms): 63 to 860 s each on 16 vCPUs (AMD EPYC, Intel Xeon).", "r²SCAN+rVV10 single point of a slab in our DFT code (224 atoms): 910 s on 60 vCPUs (Intel Xeon).", "r²SCAN+rVV10 single point of a slab in our DFT code, 2 runs (96 to 128 atoms): 66 to 215 s each on 16 vCPUs (AMD EPYC, Intel Xeon).", "HSE06 band edges of BiCuS₂, at listed points and over the zone, in our DFT code (16 atoms): 25 s on 16 vCPUs (AMD EPYC).", "HSE06 band edges of BiCuS₂ over the zone, without and with spin–orbit coupling, each started from r²SCAN, in our DFT code (16 atoms): 782 s on 16 vCPUs (Intel Xeon).", "HSE06 band edges of AlGaAs₂, at listed points and over the zone, in our DFT code (4 atoms): 11 s on 16 vCPUs (AMD EPYC)."]}